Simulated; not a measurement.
{"reaction": "Ni(CH2CHCH2)2 + Zn(C2H5)2 → Ni(CH2CHCH2)(C2H5) + Zn(CH2CHCH2)(C2H5)", "what": "Exchange of ligands in the gas: CH2CHCH2 on Ni changes places with C2H5 on the Zn of Zn(C2H5)2.", "abbreviations": {"CH2CHCH2": "allyl"}, "about": "One reaction of two uncharged molecules in the gas. The first is a precursor for atomic layer or chemical vapour deposition, a fragment of one or the product of its earlier exchanges, and the other a co-reactant, etchant, by-product or radical that it may meet. Such reactions run where doses overlap, and are only analogues of those on a surface. The reaction was listed by rule, so the same pair may react faster in another way, and its molecules may never have been made. Each is taken as a monomer, though some, such as BH3 and many of Al's, dimerise. Formulas show which atoms are joined, and no multiple bonds.", "method": {"program": "PySCF 2.15.1, in Gaussian basis sets with density fitting. Elements beyond Kr have scalar-relativistic core potentials, and lighter ones no relativity.", "search": "The learned potential OrbMol-v2 searched each molecule's shapes, conformers and spins. It sought the path from random guesses with the bonds half made, and by drawing the free molecules together, and followed each saddle down on both sides. Isomers of one complex are taken to interconvert freely.", "structures": "The lowest few forms of each molecule and the lowest path's saddles were relaxed in ωB97X-D3(BJ), in def2-TZVP with def2-SVP on C and H. So were that path's intermediates, and the reactants' complex and the deepest one where the potential binds them by over 34 kJ/mol, in one whole spin. That functional also gave the harmonic vibrations (by finite differences), the dipoles, the Mayer bond orders and the Hirshfeld charges, whose free atoms are spherical, spin-restricted Hartree–Fock ones.", "energies": "Single points on those structures in def2-TZVPD, with no counterpoise correction. ωB97M-V is the main method, and each molecule has the spin that is lowest in it. Open shells are unrestricted, and so is a singlet saddle, pair's complex or molecule with a partly filled d shell, where ωB97X-D3(BJ) finds that lower. Those states were tested for stability only in that functional, from which the others start. The d⁰ molecules of Cr, Ru and Os were tested too, unless a doubt says otherwise, but are taken as open shells only where all four functionals prefer that by 8 kJ/mol or more, since exact exchange favours it. Other singlet molecules are restricted and untested. r²SCAN has no exact exchange, and usually puts barriers too low. Spin–orbit coupling is left out, but for the levels of free O, OH and halogen atoms, which are from separate first-order PBE0 runs in our DFT code.", "CCSD(T)": "On restricted Hartree–Fock orbitals with a frozen core, in def2-TZVPP, plus MP2's change on going to def2-QZVPP. It isn't extrapolated to a complete basis. Transition metals' outer s and p shells, and the d shells of Ga to Br and In to I, are correlated in these valence bases with no counterpoise correction, which overbinds their saddles and complexes (by up to 26 kJ/mol, or 39%, in a few tests in MP2).", "thermal_terms": "Ideal gases at 1 bar, of rigid rotors with unscaled harmonic vibrations, each in one conformer. The entropy of modes under about 100 cm⁻¹ is damped by Grimme's formula. All the methods share these terms.", "rates": "Transition-state theory from the free reactants over each saddle, with Eckart's tunnelling. That is in series with their meeting, as hard spheres 5 Å across, and with the products' parting, by detailed balance with such a meeting (or for a single product, with its falling apart at kT/h). They're forward rates, in the limit of high pressure, with any complex in a steady state. An error of 10 kJ/mol changes one eightfold at 300 °C. The shared entropies' error can be tenfold too, and isn't in the spread."}, "known_errors": ["Against measurements on small molecules, ωB97M-V missed three of our five marks. Its reaction enthalpies are off by 7 kJ/mol on average (8%) in 27 cases with no transition metal, which passed, and by 20 (24%) in 14 with one, which missed. Its 16 rates of abstraction are off threefold on average, which passed. Its 12 other rates are off twentyfold, and their changes between like cases by 106%, which missed. The worst are its only two of transition metals: Ti(NMe2)4 with NH3 is ten million times too slow, for no known reason, and Fe(CO)4 with H2, which changes spin, 20,000 times too fast. Its 20 activation energies are off by 7 kJ/mol (42%), which missed. In that order CCSD(T), which lacks that Ti case, is off by 6%, 16%, elevenfold, eightfold and 21%. Four more cases have no calculated rate. Nearly all the rates are of silanes and germanes, and none is of Mo, W, Ru, Rh or Ir, nor of an exchange between centres, a silylation, an addition to an oxo or a transfer of O.", "In 47 random cases with a rate, most of them small, a separate search from other random starts gave one over ten times higher in 1 (2%), by 300,000 times, and over ten times lower in 2.", "DFT refines only the potential's lowest saddle for a stage, unless that fails. "], "molecules": {"Ni(CH2CHCH2)2": {"spin": "singlet", "reacting_bonds": ["Ni–C 1.97 Å, order 0.49; summed over that group's 3 donor atoms, 1.75"], "charges_e": ["Ni +0.10"], "dipole_D": 0.0, "symmetry_number": 2}, "Zn(C2H5)2": {"spin": "singlet", "reacting_bonds": ["Zn–C 1.96 Å, order 0.97"], "charges_e": ["Zn +0.48"], "dipole_D": 0.13, "symmetry_number": 2}, "Ni(CH2CHCH2)(C2H5)": {"spin": "singlet", "reacting_bonds": ["Ni–C 1.88 Å, order 0.84"], "charges_e": ["Ni +0.09"], "dipole_D": 1.1, "symmetry_number": 1}, "Zn(CH2CHCH2)(C2H5)": {"spin": "singlet", "reacting_bonds": ["Zn–C 1.96 Å, order 0.91; summed over that group's 3 donor atoms, 1.02"], "charges_e": ["Zn +0.49"], "dipole_D": 0.84, "symmetry_number": 1}}, "reaction_enthalpy_at_298_K_kJ_mol": {"ωB97M-V": 90.2, "PW6B95-D3(BJ)": 90.2, "PBE0-D3(BJ)": 90.3, "r²SCAN-D4": 94.2, "CCSD(T)": 92.9, "range": "4.0 kJ/mol, 4% of their mean size", "signs": "agree"}, "of_which_zero_point_kJ_mol": -4.0, "reaction_entropy_at_298_K_J_mol_K": 22.7, "ωB97M-V_reaction_free_energy_at_1_bar_kJ_mol": {"100 °C": 81.9, "200 °C": 79.9, "300 °C": 77.9, "400 °C": 76.0}, "paths": [{"whole_spin": "singlet", "tries": 116, "path": "The lowest found. A lower one may exist.", "stages": [{"saddle_between": "the reactants' complex and the products' complex, by descents in DFT", "imaginary_mode_cm-1": "86i", "enthalpy_over_the_free_reactants_at_298_K_kJ_mol": {"ωB97M-V": 12.1, "PW6B95-D3(BJ)": 12.3, "PBE0-D3(BJ)": 9.0, "r²SCAN-D4": -9.4, "range": "21.7 kJ/mol, 203% of their mean size", "signs": "differ"}, "of_which_zero_point_kJ_mol": 2.9, "entropy_at_298_K_J_mol_K": -192.0, "parting": ["Ni–C 2.03 Å, order 0.70; summed over that group's 3 donor atoms, 1.28", "Zn–C 2.17 Å, order 0.49"], "forming": ["Ni–C 2.15 Å, order 0.50", "Zn–C 2.25 Å, order 0.49"], "other_bonds_between_the_two": ["Ni–Zn 2.34 Å, order 0.21", "C–Zn 2.86 Å, order 0.12"], "charge_on_the_first_reactants_atoms_e": 0.01, "structure_Å": "Ni 0.00 0.00 0.00; C -1.54 -1.25 -0.35; H -2.24 -1.07 -1.18; H -1.02 -2.22 -0.38; C -1.69 -0.57 0.87; H -2.45 0.21 0.96; C -0.64 -0.65 1.80; H -0.66 -0.02 2.70; H -0.09 -1.60 1.92; C 0.23 0.65 -1.92; H -0.27 0.06 -2.69; H 1.30 0.81 -2.07; C -0.52 1.61 -1.20; H -1.61 1.59 -1.31; C 0.03 2.50 -0.24; H -0.63 3.23 0.22; H 1.04 2.88 -0.47; Zn 1.24 1.46 1.35; C 2.11 -0.25 0.34; H 1.88 -0.98 -0.45; H 2.85 0.42 -0.15; C 2.78 -0.99 1.51; H 3.12 -0.31 2.31; H 3.66 -1.57 1.18; H 2.09 -1.71 1.98; C 1.95 2.50 2.87; H 1.62 2.02 3.81; H 3.05 2.41 2.88; C 1.55 3.98 2.86; H 1.90 4.49 1.95; H 0.45 4.10 2.89; H 1.96 4.54 3.72"}], "lowest_complexes_found": [{"what": "the reactants' complex", "enthalpy_over_the_free_reactants_at_298_K_kJ_mol": {"ωB97M-V": -17.2, "PW6B95-D3(BJ)": -16.1, "PBE0-D3(BJ)": -14.3, "r²SCAN-D4": -21.0, "range": "6.7 kJ/mol, 39% of their mean size", "signs": "agree"}, "entropy_at_298_K_J_mol_K": -173.2, "parting": ["Ni–C 1.99 Å, order 0.47; summed over that group's 3 donor atoms, 1.76", "Zn–C 1.99 Å, order 0.96"], "forming": ["Ni–C 3.40 Å, order 0.00", "Zn–C 2.72 Å, order 0.11"], "charge_on_the_first_reactants_atoms_e": 0.15}]}], "rates": {"°C": [100, 200, 300, 400], "log10_rate_constant_cm3_per_molecule_and_s": {"ωB97M-V": [-21.0, -18.4, -17.4, -17.1], "PW6B95-D3(BJ)": [-21.0, -18.4, -17.4, -17.1], "PBE0-D3(BJ)": [-21.0, -18.4, -17.2, -16.8], "r²SCAN-D4": [-21.6, -18.8, -16.9, -15.8], "range": [0.6, 0.4, 0.5, 1.3]}, "ωB97M-V_log10_chance_per_collision": [-11.5, -8.9, -7.9, -7.6], "ωB97M-V_limited_at_300_°C_by": "a saddle", "ωB97M-V_tunnelling_factor_at_the_highest_saddle": [1.0, 1.0, 1.0, 1.0]}, "doubts": ["Some of these results are doubtful; see the notes after them."], "notes_on_the_results": {"doubts": ["CCSD(T) is unsure for Ni(CH2CHCH2)2, whose T1 diagnostic is 0.046.", "CCSD(T) is unsure for Ni(CH2CHCH2)(C2H5), whose T1 diagnostic is 0.048."]}, "run_times": ["search over shapes, conformers and spins, with the learned potential OrbMol-v2, 4 runs (15 to 17 atoms): 30 to 75 s each on 4 vCPUs (AMD EPYC, Intel Xeon).", "ωB97X-D3(BJ) relaxations and vibrations, and single points in four functionals, in PySCF, 4 runs (15 to 17 atoms): 303 to 1,057 s each on 8 vCPUs (AMD EPYC, Intel Xeon).", "search for a reaction's path, with the learned potential OrbMol-v2 (32 atoms): 2,167 s on 16 vCPUs (AMD EPYC).", "ωB97X-D3(BJ) saddle search and vibrations, and single points in four functionals, in PySCF (32 atoms): 7,715 s on 16 vCPUs (AMD EPYC).", "ωB97X-D3(BJ) relaxation of a complex, its vibrations, and single points in four functionals, in PySCF (32 atoms): 7,114 s on 16 vCPUs (AMD EPYC).", "CCSD(T) in a triple-zeta basis, and MP2 in that and a quadruple-zeta one, in PySCF (17 atoms): 2,393 s on 32 vCPUs (AMD EPYC).", "CCSD(T) in a triple-zeta basis, and MP2 in that and a quadruple-zeta one, in PySCF, 3 runs (15 to 16 atoms): 1,568 to 2,291 s each on 16 vCPUs (AMD EPYC)."]}